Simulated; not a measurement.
{"subject": "Diffusion of H as an interstitial along the coincidence interface of Al-terminated θ-CuAl2(001) with Ta-terminated WC-type TaN(0001)", "series": ["Interstitials diffusing along the coincidence interface of Al-terminated θ-CuAl2(001) with Ta-terminated WC-type TaN(0001), in which the moving element changes", "Diffusion of H as an interstitial along interfaces of CuAl2 (θ phase), in which the liner or cap changes"], "method": "Plane-wave PAW r²SCAN, at a cutoff of 510 eV, with no spin–orbit coupling, zero-point energy, tunnelling or entropy. The periodic cell has 198 sites and one defect, 8.5 Å from its images. Its size is fixed, as are the atoms at its second interface, 13.0 Å away through the CuAl2 and 11.0 Å on the other side. The perfect crystal's cell has 96 sites, and meshes that are about as dense. A learned potential proposed the defect's forms and the hops between them, some of several atoms at once, from 4.5 Å into the CuAl2, where heights are negative, to 1.0 Å beyond the interface. The guest wasn't tried on the sites of the TaN or inside that, where it may lie lower. An optimiser of ours then relaxed on r²SCAN's forces the forms that might be lowest, and the forms and saddles of the lowest routes, aiming at 0.03 eV/Å, on 4 k-points and with a Gaussian smearing of 0.25 eV. Those runs had no spin. Hops in which atoms pass from site to site in a ring round the cell, or that take an antisite about half its width from the rest of the defect, were left out. Each relaxed hop was traced from end to end, in steps that move no atom by more than about 0.7 Å, so a short one may have no points but its ends and its top. No frequencies were calculated. Each energy is a single point on 22 k-points, with a search for lower electronic states, extrapolated from a smearing of 0.15 eV. There the program solves a few k-points and interpolates to the rest, and the search's trials take a coarser mesh. The other methods are such single points on r²SCAN's deciding structures, on 22 k-points, scaled to their own volume of CuAl2: PBEsol (480 eV, lengths × 1.0011) and RPBE (480 eV, lengths × 1.0199). Lengths, charges and moments are r²SCAN's. A route is a chain of hops that carries H on without end, at least partly along the named direction, and its migration barrier is its highest point over that defect's lowest form. Each migration barrier counts from the lowest state in its own cell, so where the interface binds the mover it can have a higher one than the crystal and still carry more.", "known_errors": "In random cases without a gap, a second search, twice as hard and on another potential, changed the easiest direction's value by 0.03 eV on average (2% of the mean value), and by over 0.1 eV in 4 of 32, and the other direction's by 0.02 eV on average (1% of the mean value), and by over 0.1 eV in 3 of 32. In tests, mostly of metals' grain boundaries, a new search in a cell of about twice the area changed the easiest direction's value by 0.15 eV on average (8% of the mean value), and by over 0.1 eV in 7 of 12, and the other direction's by 0.13 eV on average (6% of the mean value), and by over 0.1 eV in 3 of 11. One ordered boundary or interface at 0 K isn't a real one, which is more disordered and has many routes.", "lab_check": "This sort missed its lab check, of activation energies along wires' interfaces. Differences between liners or caps were off by 0.39 eV, or 128% of their measured size. Real liners and caps are often amorphous, and ours are crystals.", "clean_interface": {"method": "r²SCAN", "surface_cells_of_wire_and_partner": [3, 15], "angle_between_their_shortest_lattice_vectors_deg": 15.0, "wire_strain_percent": 0, "partner_principal_strains_percent": [0.1, -3.7], "wire_thickness_A": 13.0, "partner_thickness_A": 11.0, "wire_atoms_in_a_full_layer": 18, "wire_atoms_added_at_the_interface": 3, "wires_outer_layers": [{"atoms": 15, "spacing_from_the_partners_first_layer_A": 2.29}], "pairs_across_the_interface": {"Al-N": {"shortest_A": 3.65}, "Al-Ta": {"shortest_A": 2.73, "within_3.49_A": {"pairs_per_nm2": 41.7, "mean_A": 2.83}}, "Cu-Ta": {"shortest_A": 4.0}}, "work_of_parting_one_layer_within_the_wire_J_m2": 2.36, "found_by": "learned potentials' searches over translations and the number of the wire's formula units, with the lowest forms relaxed in r²SCAN. The orientation and termination were chosen, and the interface was kept sharp.", "antisites": "Unlike atoms of the wire have changed places beside the clean interface, so some may lie on the other element's sites. Sites here are named by their atoms in the clean cell. So a guest or vacancy in such an atom's place is really on the other sublattice, and its binding includes that antisite's removal, while the other element in its place restores the crystal's order."}, "in_the_perfect_crystal": [{"defect": "H as an interstitial", "searched": {"PET-MAD": {"starts": 31, "forms": 3, "paths": 24}, "r²SCAN": {"forms": 1, "paths": 1}}, "forms": [{"form": "A", "H": {"neighbours_A": {"Al": [1.63, 1.63]}, "next_atom_beyond_those_A": 2.8, "Voronoi_volume_A3": 11.4, "Bader_charge_e": -0.94}, "over_the_lowest_form_eV": {"r²SCAN": 0.0}}], "main_hops": [{"hop": 1, "between_forms": ["A", "A"], "atoms_that_move_A": [["H", 2.4]], "H_at_the_top": {"neighbours_A": {"Al": [1.91, 1.91, 1.91, 1.91]}, "next_atom_beyond_those_A": 2.99, "Voronoi_volume_A3": 10.1, "Bader_charge_e": -1.25}, "top_over_its_two_ends_eV": {"r²SCAN": [0.09, 0.09]}, "top_over_the_lowest_form_eV": {"r²SCAN": 0.09}}], "lowest_route_in_any_direction": {"hops_in_a_repeat": 2, "repeat_A": 4.8, "highest_hop": 1, "migration_barrier_eV": {"r²SCAN": 0.09, "PBEsol": 0.01, "RPBE": 0.12}}}], "at_the_interface": [{"defect": "H as an interstitial", "searched": {"PET-MAD": {"starts": 224, "forms": 88, "paths": 604}, "r²SCAN": {"forms": 18, "paths": 7, "further_tops_looked_at": 14}}, "forms": [{"form": "A", "H": {"height_A": 0.2, "neighbours_A": {"Ta": [1.93, 1.93, 1.93], "Al": [2.18, 2.26, 2.31]}, "next_atom_beyond_those_A": 2.88, "Voronoi_volume_A3": 9.0}, "over_the_lowest_form_eV": {"r²SCAN": 0.0}}, {"form": "B", "H": {"height_A": 0.24, "neighbours_A": {"Ta": [1.91, 1.91, 1.92], "Al": [2.2, 2.25, 2.27]}, "next_atom_beyond_those_A": 2.86, "Voronoi_volume_A3": 8.8}, "over_the_lowest_form_eV": {"r²SCAN": 0.07}}, {"form": "C", "H": {"height_A": 0.21, "neighbours_A": {"Ta": [1.91, 1.92, 1.93], "Al": [2.24, 2.25, 2.37]}, "next_atom_beyond_those_A": 2.88, "Voronoi_volume_A3": 9.1}, "over_the_lowest_form_eV": {"r²SCAN": 0.07}}, {"form": "D", "H": {"height_A": -3.58, "neighbours_A": {"Al": [1.68, 1.68]}, "next_atom_beyond_those_A": 2.75, "Voronoi_volume_A3": 13.1}, "over_the_lowest_form_eV": {"r²SCAN": 0.24}}, {"form": "E", "H": {"height_A": -2.7, "neighbours_A": {"Cu": [1.64], "Al": [1.75, 1.88]}, "next_atom_beyond_those_A": 2.96, "Voronoi_volume_A3": 11.8}, "over_the_lowest_form_eV": {"r²SCAN": 0.36}}, {"form": "F", "H": {"height_A": -3.5, "neighbours_A": {"Al": [1.68, 1.7]}, "next_atom_beyond_those_A": 2.58, "Voronoi_volume_A3": 12.3}, "over_the_lowest_form_eV": {"r²SCAN": 0.37}}, {"form": "G", "H": {"height_A": -2.83, "neighbours_A": {"Cu": [1.67], "Al": [1.78, 1.83]}, "next_atom_beyond_those_A": 2.74, "Voronoi_volume_A3": 11.8}, "over_the_lowest_form_eV": {"r²SCAN": 0.49}}, {"form": "H", "H": {"height_A": -2.84, "neighbours_A": {"Cu": [1.64], "Al": [1.8, 1.94]}, "next_atom_beyond_those_A": 2.41, "Voronoi_volume_A3": 10.9}, "over_the_lowest_form_eV": {"r²SCAN": 0.52}}, {"form": "I", "H": {"height_A": -2.08, "neighbours_A": {"Al": [1.76, 1.9, 1.91]}, "next_atom_beyond_those_A": 2.47, "Voronoi_volume_A3": 10.6}, "over_the_lowest_form_eV": {"r²SCAN": 0.52}}], "main_hops": [{"hop": 1, "between_forms": ["D", "G"], "atoms_that_move_A": [["H", 1.51]], "H_at_the_top": {"height_A": -2.95, "neighbours_A": {"Al": [1.77, 1.9, 2.25], "Cu": [2.11]}, "next_atom_beyond_those_A": 2.77, "Voronoi_volume_A3": 12.0}, "top_over_its_two_ends_eV": {"r²SCAN": [0.36, 0.1]}, "top_over_the_lowest_form_eV": {"r²SCAN": 0.59}}, {"hop": 2, "between_forms": ["F", "H"], "atoms_that_move_A": [["H", 1.42]], "H_at_the_top": {"height_A": -2.96, "neighbours_A": {"Al": [1.86, 1.91, 2.14], "Cu": [2.06]}, "next_atom_beyond_those_A": 2.46, "Voronoi_volume_A3": 10.8}, "top_over_its_two_ends_eV": {"r²SCAN": [0.25, 0.1]}, "top_over_the_lowest_form_eV": {"r²SCAN": 0.62}}, {"hop": 3, "between_forms": ["G", "H"], "atoms_that_move_A": [["H", 2.75]], "H_at_the_top": {"height_A": -2.69, "neighbours_A": {"Cu": [1.61], "Al": [1.92, 2.13]}, "next_atom_beyond_those_A": 2.45, "Voronoi_volume_A3": 10.9}, "top_over_its_two_ends_eV": {"r²SCAN": [0.17, 0.14]}, "top_over_the_lowest_form_eV": {"r²SCAN": 0.66}}, {"hop": 4, "between_forms": ["E", "I"], "atoms_that_move_A": [["H", 2.05]], "H_at_the_top": {"height_A": -2.56, "neighbours_A": {"Al": [1.89, 1.94, 2.09], "Cu": [2.08]}, "next_atom_beyond_those_A": 2.68, "Voronoi_volume_A3": 10.9}, "top_over_its_two_ends_eV": {"r²SCAN": [0.31, 0.14]}, "top_over_the_lowest_form_eV": {"r²SCAN": 0.67}}], "lowest_route_along_[010]": {"hops_in_a_repeat": 7, "repeat_A": {"[010]": 6.0, "[-100]": 6.0}, "highest_hop": 4, "migration_barrier_eV": {"r²SCAN": 0.67, "PBEsol": 0.68, "RPBE": 0.61}}, "lowest_route_along_[-100]": {"hops_in_a_repeat": 7, "repeat_A": {"[010]": 6.0, "[-100]": 6.0}, "highest_hop": 4, "migration_barrier_eV": {"r²SCAN": 0.67, "PBEsol": 0.68, "RPBE": 0.61}}}], "result": {"in the perfect crystal": {"migration_barrier_eV": {"r²SCAN": 0.09, "PBEsol": 0.01, "RPBE": 0.12}}, "along [010]": {"migration_barrier_eV": {"r²SCAN": 0.67, "PBEsol": 0.68, "RPBE": 0.61}}, "along [-100]": {"migration_barrier_eV": {"r²SCAN": 0.67, "PBEsol": 0.68, "RPBE": 0.61}}, "segregation_energy_eV_negative_if_bound": {"r²SCAN": -0.35, "PBEsol": -0.48, "RPBE": -0.29}, "easiest_top_over_the_lowest_state_in_the_perfect_crystal_eV": {"r²SCAN": 0.31, "PBEsol": 0.19, "RPBE": 0.32}, "easiest_direction_less_the_perfect_crystal_eV": {"r²SCAN": 0.57, "PBEsol": 0.67, "RPBE": 0.49}, "agreement": "The methods agree on the sign. In r²SCAN, PBEsol and RPBE the migration barrier is higher along the interface. They span 0.18 eV, or 27% of the largest.", "with_the_segregation_energy_counted": {"about": "That difference plus the segregation energy is the change in the activation energy of the flux that this defect carries, while it's dilute and in equilibrium with the perfect crystal. A strongly bound one soon fills its sites, and then gains less. Another defect may carry more.", "easiest_direction_less_the_perfect_crystal_eV": {"r²SCAN": 0.22, "PBEsol": 0.19, "RPBE": 0.2}, "agreement": "The methods agree on the sign. In r²SCAN, PBEsol and RPBE that flux has a higher activation energy along the interface. They span 0.03 eV, or 14% of the largest."}, "log10_rates": {"about": "The common logarithm of (kT/h) exp(−E/kT), per second, with that migration barrier as E. The prefactor is assumed, and entropies and correlation are left out, so it may be off by a few powers of ten. It's for a defect that is already there.", "at_100_C": {"easiest direction": {"r²SCAN": 3.8, "PBEsol": 3.7, "RPBE": 4.7, "spread": 1.0}, "perfect crystal": {"r²SCAN": 11.7, "PBEsol": 12.8, "RPBE": 11.3, "spread": 1.5}}, "at_400_C": {"easiest direction": {"r²SCAN": 8.1, "PBEsol": 8.1, "RPBE": 8.6, "spread": 0.5}, "perfect crystal": {"r²SCAN": 12.5, "PBEsol": 13.1, "RPBE": 12.2, "spread": 0.9}}}}, "structures": {"of": "H as an interstitial, at the interface, relaxed in r²SCAN", "cell_A": [[6.0007, 6.0007, 0.0], [-12.0015, 6.0007, 0.0], [-0.9272, -0.064, 23.9931]], "interface_at_z_A": 12.0, "symbols": "Cu Cu Cu Cu Cu Cu Al Al Al Al Al Al Al Al Al Al Al Al N N N N N N N N N N N N N N N Ta Ta Ta Ta Ta Ta Ta Ta Ta Ta Ta Ta Ta Ta Ta Cu Cu Cu Cu Cu Cu Al Al Al Al Al Al Al Al Al Al Al Al Cu Cu Cu Cu Cu Cu Al Al Al Al Al Al Al Al Al Al Al Al Cu Cu Cu Cu Cu Cu Al Al Al Al Al Al Al Al Al Al Al Al Cu Cu Cu Cu Cu Cu Al Al Al Al Al Al Al Al Al Al Al Al Ta Ta Ta Ta Ta Ta Ta Ta Ta Ta Ta Ta Ta Ta Ta N N N N N N N N N N N N N N N Ta Ta Ta Ta Ta Ta Ta Ta Ta Ta Ta Ta Ta Ta Ta N N N N N N N N N N N N N N N Ta Ta Ta Ta Ta Ta Ta Ta Ta Ta Ta Ta Ta Ta Ta Al Cu Al H", "lowest_form_A": [[-6.84, 4.75, 23.86], [-3.06, 8.53, 23.86], [-11.8, 5.64, 23.96], [-9.94, 7.49, 23.96], [0.02, 4.35, 0.05], [-1.68, 2.67, 0.04], [-3.83, 6.52, 0.21], [-0.23, 8.9, 1.35], [-1.0, 6.49, 0.24], [-4.47, 9.22, 0.33], [-8.41, 5.08, 0.23], [-7.11, 9.76, 0.19], [-6.54, 7.14, 0.32], [2.37, 4.18, 0.43], [1.74, 6.92, 0.22], [0.64, 2.03, 0.43], [4.48, 6.3, 0.42], [-3.81, 3.68, 0.26], [0.07, 7.65, 20.4], [0.88, 4.84, 20.41], [-2.72, 8.46, 20.39], [-1.93, 5.66, 20.37], [-1.14, 2.86, 20.42], [-5.54, 9.25, 20.35], [-4.74, 6.47, 20.36], [-3.93, 3.65, 20.37], [2.88, 6.84, 20.41], [-8.33, 10.06, 20.38], [-7.52, 7.26, 20.35], [-6.74, 4.45, 20.39], [-10.32, 8.06, 20.36], [-9.53, 5.26, 20.32], [-12.33, 6.05, 20.37], [-4.31, 2.05, 21.84], [2.48, 5.23, 21.94], [-1.12, 8.83, 21.93], [-0.34, 6.02, 21.84], [0.49, 3.23, 21.89], [-3.97, 9.68, 21.79], [-3.15, 6.85, 21.8], [-2.37, 4.08, 21.85], [-1.52, 1.22, 21.89], [-6.73, 10.42, 21.82], [-5.95, 7.66, 21.87], [-5.14, 4.86, 21.81], [-8.71, 8.44, 21.81], [-7.97, 5.68, 21.79], [-10.72, 6.43, 21.77], [-2.59, 8.1, 2.1], [-5.34, 5.35, 2.06], [-8.22, 8.46, 1.95], [-5.78, 10.9, 1.93], [-2.85, 2.03, 1.96], [0.61, 5.52, 2.01], [-7.71, 4.43, 3.26], [-3.27, 6.07, 3.32], [-4.57, 3.22, 3.34], [-6.44, 7.3, 3.27], [-7.69, 10.4, 3.28], [-9.68, 6.37, 2.53], [-4.49, 9.24, 3.29], [-0.57, 1.22, 2.99], [-1.34, 4.0, 2.45], [2.48, 6.21, 3.39], [1.47, 3.25, 3.05], [-0.51, 7.29, 3.42], [-5.54, 5.29, 4.43], [-2.52, 8.26, 4.5], [-5.48, 11.33, 4.26], [-8.57, 8.16, 4.27], [0.42, 5.22, 4.42], [-2.46, 2.33, 4.31], [-4.59, 7.39, 5.57], [-6.48, 3.23, 5.59], [-1.56, 6.23, 5.75], [-3.54, 10.25, 5.73], [-10.6, 7.33, 5.47], [-6.55, 9.28, 5.4], [-7.62, 6.12, 5.63], [2.51, 4.29, 5.56], [1.42, 7.29, 5.63], [-0.44, 3.25, 5.65], [4.44, 6.3, 5.53], [-3.42, 4.35, 5.45], [-2.46, 8.29, 6.98], [-5.36, 5.29, 6.79], [-8.53, 8.22, 6.67], [-5.57, 11.36, 6.67], [-2.53, 2.37, 6.7], [0.52, 5.28, 6.9], [-7.36, 4.33, 7.98], [-0.43, 0.17, 10.88], [-5.0, 2.71, 7.99], [-6.71, 7.07, 8.15], [-7.6, 10.25, 7.88], [-9.5, 6.22, 7.93], [-3.98, 7.16, 8.49], [-0.55, 1.26, 8.08], [-2.99, 4.67, 8.03], [2.56, 6.23, 7.97], [1.51, 3.22, 7.92], [-0.98, 6.68, 8.4], [-5.24, 5.01, 9.14], [-3.48, 9.7, 8.91], [-5.51, 11.07, 9.02], [-8.62, 8.28, 9.11], [-0.71, 3.93, 8.63], [-2.68, 2.35, 9.0], [-7.47, 7.19, 10.87], [-6.86, 4.4, 10.82], [-2.71, 8.37, 10.86], [-5.47, 9.18, 10.68], [1.64, 2.06, 10.81], [-8.32, 10.06, 10.78], [-9.53, 5.33, 10.78], [0.78, 4.82, 10.76], [0.01, 7.63, 10.82], [-1.19, 2.88, 10.85], [2.77, 6.86, 10.82], [-1.91, 5.63, 10.81], [-4.35, 2.04, 13.11], [2.46, 5.24, 13.09], [-1.13, 8.83, 13.12], [-0.33, 6.03, 13.13], [0.47, 3.24, 13.1], [-3.9, 9.62, 13.14], [-3.12, 6.83, 13.14], [-2.34, 4.05, 13.11], [-1.55, 1.25, 13.13], [-6.75, 10.44, 13.12], [-5.93, 7.65, 13.11], [-5.13, 4.84, 13.14], [-8.73, 8.45, 13.13], [-7.92, 5.64, 13.1], [-10.72, 6.46, 13.12], [0.06, 7.65, 14.59], [0.87, 4.85, 14.58], [-2.73, 8.45, 14.59], [-1.93, 5.65, 14.6], [-1.14, 2.86, 14.59], [-5.54, 9.26, 14.58], [-4.74, 6.45, 14.59], [-3.94, 3.65, 14.59], [2.85, 6.85, 14.58], [-8.35, 10.06, 14.58], [-7.53, 7.25, 14.58], [-6.74, 4.45, 14.59], [-10.34, 8.06, 14.58], [-9.54, 5.25, 14.58], [-12.34, 6.06, 14.58], [-4.33, 2.05, 16.03], [2.47, 5.25, 16.03], [-1.13, 8.85, 16.03], [-0.33, 6.05, 16.04], [0.46, 3.25, 16.03], [-3.93, 9.65, 16.02], [-3.13, 6.85, 16.03], [-2.33, 4.05, 16.03], [-1.54, 1.25, 16.03], [-6.74, 10.45, 16.02], [-5.93, 7.65, 16.02], [-5.13, 4.85, 16.03], [-8.73, 8.45, 16.02], [-7.93, 5.65, 16.02], [-10.74, 6.45, 16.02], [0.07, 7.65, 17.49], [0.87, 4.85, 17.49], [-2.73, 8.45, 17.48], [-1.93, 5.65, 17.49], [-1.14, 2.85, 17.49], [-5.54, 9.25, 17.47], [-4.74, 6.45, 17.48], [-3.93, 3.65, 17.49], [2.87, 6.85, 17.49], [-8.34, 10.06, 17.48], [-7.53, 7.25, 17.47], [-6.73, 4.45, 17.48], [-10.34, 8.06, 17.47], [-9.54, 5.25, 17.46], [-12.34, 6.06, 17.48], [-4.33, 2.05, 18.95], [2.47, 5.25, 18.96], [-1.13, 8.85, 18.95], [-0.33, 6.05, 18.95], [0.47, 3.25, 18.95], [-3.93, 9.65, 18.92], [-3.13, 6.85, 18.93], [-2.33, 4.05, 18.94], [-1.53, 1.25, 18.95], [-6.73, 10.45, 18.92], [-5.93, 7.65, 18.92], [-5.13, 4.85, 18.93], [-8.73, 8.45, 18.92], [-7.93, 5.65, 18.91], [-10.73, 6.45, 18.91], [-4.73, 6.48, 10.94], [-5.29, 9.0, 7.45], [-3.93, 3.6, 10.81], [-11.1, 4.81, 12.2]], "top_of_the_easiest_route_A": [[-6.84, 4.75, 23.86], [-3.06, 8.53, 23.86], [-11.8, 5.64, 23.96], [-9.94, 7.49, 23.96], [0.02, 4.35, 0.05], [-1.68, 2.67, 0.04], [-3.83, 6.52, 0.21], [-0.23, 8.9, 1.35], [-1.0, 6.49, 0.24], [-4.47, 9.22, 0.33], [-8.41, 5.08, 0.23], [-7.11, 9.76, 0.19], [-6.54, 7.14, 0.32], [2.37, 4.18, 0.43], [1.74, 6.92, 0.22], [0.64, 2.03, 0.43], [4.48, 6.3, 0.42], [-3.81, 3.68, 0.26], [0.07, 7.65, 20.4], [0.88, 4.84, 20.41], [-2.72, 8.46, 20.39], [-1.93, 5.66, 20.37], [-1.14, 2.86, 20.42], [-5.54, 9.25, 20.35], [-4.74, 6.47, 20.36], [-3.93, 3.65, 20.37], [2.88, 6.84, 20.41], [-8.33, 10.06, 20.38], [-7.52, 7.26, 20.35], [-6.74, 4.45, 20.39], [-10.32, 8.06, 20.36], [-9.53, 5.26, 20.32], [-12.33, 6.05, 20.37], [-4.31, 2.05, 21.84], [2.48, 5.23, 21.94], [-1.12, 8.83, 21.93], [-0.34, 6.02, 21.84], [0.49, 3.23, 21.89], [-3.97, 9.68, 21.79], [-3.15, 6.85, 21.8], [-2.37, 4.08, 21.85], [-1.52, 1.22, 21.89], [-6.73, 10.42, 21.82], [-5.95, 7.66, 21.87], [-5.14, 4.86, 21.81], [-8.71, 8.44, 21.81], [-7.97, 5.68, 21.79], [-10.72, 6.43, 21.77], [-2.62, 8.13, 2.1], [-5.38, 5.37, 2.06], [-8.24, 8.47, 1.95], [-5.8, 10.91, 1.93], [-2.87, 2.05, 1.96], [0.59, 5.53, 2.0], [-7.73, 4.44, 3.26], [-3.31, 6.1, 3.32], [-4.6, 3.24, 3.34], [-6.46, 7.32, 3.28], [-7.72, 10.41, 3.28], [-9.7, 6.38, 2.52], [-4.52, 9.26, 3.29], [-0.59, 1.24, 3.0], [-1.37, 4.02, 2.45], [2.45, 6.23, 3.38], [1.44, 3.26, 3.04], [-0.54, 7.31, 3.42], [-5.57, 5.31, 4.43], [-2.55, 8.3, 4.5], [-5.52, 11.34, 4.26], [-8.6, 8.17, 4.28], [0.37, 5.23, 4.39], [-2.49, 2.35, 4.3], [-4.62, 7.41, 5.58], [-6.51, 3.26, 5.59], [-1.61, 6.26, 5.73], [-3.59, 10.28, 5.74], [-10.63, 7.33, 5.45], [-6.58, 9.28, 5.38], [-7.66, 6.14, 5.63], [2.44, 4.3, 5.54], [1.38, 7.32, 5.61], [-0.47, 3.26, 5.63], [4.38, 6.31, 5.54], [-3.46, 4.37, 5.44], [-2.5, 8.32, 6.98], [-5.4, 5.3, 6.8], [-8.59, 8.24, 6.67], [-5.63, 11.4, 6.67], [-2.56, 2.4, 6.69], [0.44, 5.32, 6.86], [-7.39, 4.35, 7.99], [-0.39, 0.12, 10.94], [-5.02, 2.75, 7.98], [-6.73, 7.08, 8.15], [-7.66, 10.27, 7.82], [-9.53, 6.25, 7.95], [-4.01, 7.18, 8.49], [-0.45, 1.44, 7.98], [-3.02, 4.69, 8.04], [2.47, 6.27, 7.96], [1.57, 3.44, 8.05], [-1.01, 6.72, 8.38], [-5.26, 5.02, 9.15], [-3.52, 9.72, 8.93], [-5.52, 11.12, 8.98], [-8.63, 8.28, 9.12], [-0.74, 4.0, 8.64], [-2.66, 2.35, 8.99], [-7.46, 7.2, 10.87], [-6.89, 4.41, 10.83], [-2.72, 8.37, 10.86], [-5.48, 9.28, 10.8], [1.65, 2.03, 10.82], [-8.31, 10.07, 10.79], [-9.59, 5.31, 10.84], [0.82, 4.81, 10.76], [0.01, 7.64, 10.82], [-1.16, 2.85, 10.84], [2.79, 6.86, 10.82], [-1.89, 5.62, 10.8], [-4.34, 2.04, 13.11], [2.48, 5.24, 13.09], [-1.12, 8.83, 13.12], [-0.32, 6.03, 13.12], [0.48, 3.23, 13.1], [-3.92, 9.64, 13.14], [-3.11, 6.83, 13.14], [-2.33, 4.05, 13.11], [-1.54, 1.24, 13.13], [-6.72, 10.44, 13.12], [-5.92, 7.65, 13.12], [-5.13, 4.83, 13.14], [-8.72, 8.44, 13.14], [-7.92, 5.64, 13.1], [-10.72, 6.44, 13.13], [0.06, 7.65, 14.59], [0.87, 4.84, 14.58], [-2.73, 8.45, 14.6], [-1.92, 5.65, 14.59], [-1.14, 2.85, 14.59], [-5.53, 9.26, 14.59], [-4.73, 6.45, 14.59], [-3.94, 3.65, 14.59], [2.86, 6.85, 14.58], [-8.34, 10.06, 14.58], [-7.53, 7.25, 14.59], [-6.74, 4.45, 14.59], [-10.33, 8.06, 14.59], [-9.53, 5.25, 14.59], [-12.34, 6.05, 14.59], [-4.33, 2.04, 16.03], [2.47, 5.25, 16.03], [-1.13, 8.84, 16.03], [-0.33, 6.04, 16.03], [0.47, 3.25, 16.03], [-3.93, 9.65, 16.02], [-3.12, 6.84, 16.03], [-2.33, 4.04, 16.03], [-1.53, 1.25, 16.03], [-6.73, 10.45, 16.02], [-5.93, 7.65, 16.02], [-5.13, 4.84, 16.03], [-8.73, 8.45, 16.02], [-7.93, 5.65, 16.02], [-10.73, 6.45, 16.02], [0.07, 7.65, 17.49], [0.87, 4.85, 17.49], [-2.72, 8.45, 17.48], [-1.93, 5.65, 17.49], [-1.13, 2.85, 17.49], [-5.53, 9.25, 17.47], [-4.73, 6.45, 17.48], [-3.93, 3.65, 17.48], [2.87, 6.85, 17.49], [-8.34, 10.06, 17.48], [-7.53, 7.25, 17.47], [-6.73, 4.45, 17.48], [-10.34, 8.06, 17.48], [-9.53, 5.25, 17.47], [-12.34, 6.06, 17.48], [-4.33, 2.04, 18.95], [2.47, 5.25, 18.96], [-1.13, 8.85, 18.95], [-0.32, 6.05, 18.95], [0.47, 3.25, 18.95], [-3.92, 9.65, 18.92], [-3.13, 6.85, 18.93], [-2.33, 4.05, 18.94], [-1.53, 1.25, 18.95], [-6.73, 10.45, 18.92], [-5.93, 7.65, 18.92], [-5.13, 4.85, 18.93], [-8.73, 8.45, 18.92], [-7.93, 5.65, 18.92], [-10.73, 6.45, 18.91], [-4.74, 6.51, 10.94], [-5.34, 9.04, 7.46], [-3.92, 3.61, 10.81], [4.45, 5.24, 9.44]]}, "run_times": ["search for forms and paths on the learned potential PET-MAD (199 atoms): 6,580 s on 16 vCPUs (Intel Xeon).", "r²SCAN relaxations of forms, paths and saddles in the DFT code, 14 runs (199 atoms): 11 to 106 s each on one H100.", "force constants on the learned potential PET-MAD, from which DFT's optimiser starts, 12 runs (199 atoms): 51 to 263 s each on 8 vCPUs (AMD EPYC, Intel Xeon).", "search for forms and paths on the learned potential PET-MAD, 12 runs (97 to 199 atoms): 3 to 448 s each on 8 vCPUs (AMD EPYC, Intel Xeon).", "r²SCAN single point, with a search for lower electronic states, in the DFT code, 14 runs (198 to 199 atoms): 60 to 78 s each on one H100.", "PBEsol stresses of the perfect crystal, for its lattice, in the DFT code (6 atoms): 51 s on 16 vCPUs (AMD EPYC).", "PBEsol single point, with a search for lower electronic states, in the DFT code, 3 runs (199 atoms): 32 s each on one H100.", "RPBE stresses of the perfect crystal, for its lattice, in the DFT code (6 atoms): 49 s on 16 vCPUs (AMD EPYC).", "RPBE single point, with a search for lower electronic states, in the DFT code, 3 runs (199 atoms): 34 to 49 s each on one H100.", "PBEsol single point, with a search for lower electronic states, in the DFT code (198 atoms): 676 s on 16 vCPUs (AMD EPYC).", "RPBE single point, with a search for lower electronic states, in the DFT code (198 atoms): 931 s on 16 vCPUs (AMD EPYC).", "r²SCAN relaxations of forms, paths and saddles in the DFT code, 2 runs (97 atoms): 174 to 926 s each on 8 vCPUs (AMD EPYC, Intel Xeon).", "r²SCAN single point, with a search for lower electronic states, in the DFT code, 3 runs (96 to 97 atoms): 347 to 665 s each on 8 vCPUs (AMD EPYC).", "PBEsol single point, with a search for lower electronic states, in the DFT code, 3 runs (96 to 97 atoms): 184 to 675 s each on 8 vCPUs (AMD EPYC, Intel Xeon).", "RPBE single point, with a search for lower electronic states, in the DFT code, 3 runs (96 to 97 atoms): 164 to 230 s each on 8 vCPUs (AMD EPYC)."]}